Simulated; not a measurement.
{"property": "local vibrational modes of a defect", "host": "wurtzite GaN", "formula": "GaN", "defect": "O on a site of N paired with an interstitial H", "symbol": "O_N–H_i", "charge": "0", "space_group_of_the_host": "P6_3mc", "series": ["Local modes of an interstitial H paired with another defect, in wurtzite GaN", "Local modes of O_N–H_i in wurtzite GaN, by charge", "Local modes of O_N–H_i(0) across hosts"], "method": "Every value is calculated by DFT, and not measured, in the plane-wave PAW program VASP 6.6.1, and is in the meta-GGA r²SCAN unless it's under another method's name. The cell has 72 sites, on the lattice of r²SCAN in our DFT code, with one mean-value k-point, a cutoff of 500 eV and the PAW files Ga_d_GW, H_GW, N_GW_new and O_GW_new. Each run began with a rough one in PBEsol. The form and spin that it starts from were the lowest at this charge in HSE06, in a search of many sites, shapes and spins in our DFT code, on an earlier build, in which this charge is stable for some Fermi levels. That leaves out states whose carrier spreads into the host's bands. Such a search misses a lower form in about 4% of cases. r²SCAN relaxed that start, and moved each light atom (H#2 and O#1) by ±0.02 Å along three axes. The other force constants began as the perfect supercell's in r²SCAN, with guessed springs for new bonds. Those that a local mode needs were then calculated, by further moves along it, until at least 95% of it lay along calculated moves. That analysis is by our own code. To compare methods, the screened hybrid HSE06 and the GGAs PBEsol and RPBE were each set to relax the defect in that cell, and to move it there along the highest of those modes, up to three (only the highest of a degenerate set), allowing for a small change in their shape. All keep that one lattice. Each method's own would change its values. There is no dispersion term, spin–orbit coupling, temperature or zero-point expansion of the lattice.", "lab_check": "For modes of H, r²SCAN passed a check against 43 measured lines, mostly stretches, in Si, Ge, III–V and II–VI compounds and oxides. Taking the anharmonic fundamental where one is given, it was 3.3% off on average and 12% at worst, and its changes between defects in one host were 15% off, with the right sign in all 61 that were over 3%. Ten of those stretches have only a harmonic value, which was 5% too high on average. With the same anharmonic shifts, HSE06 was about 4% off (mostly too high), PBEsol 6% (mostly too low) and RPBE 3%. For modes of heavier atoms, r²SCAN passed a check against 45 measured lines in semiconductors, with none in an oxide. It found no mode for one. Its harmonic values of the rest were 2.0% off on average and 9% at worst, and its changes between defects in one host were 8% off, with the right sign in 269 of the 270 that were over 3%. HSE06 was about 2% off, and PBEsol and RPBE 3 to 4% too low. Over both H and heavier atoms, 45 isotope shifts were 4.6% off. Most of the measured lines were read in abstracts, reviews and tables, and no mode in a gap of the host's bands was among them.", "known_error": "In 95 defects in oxides, nitrides and other crystals with wide gaps, a cell of about twice this size changed local modes by 0.5% on average and 2.6% at most, but for one that relaxed otherwise. A 2×2×2 k-mesh changed those of about 120 defects by 0.2% on average and 3% at most. Harder PAW files at 950 eV changed 115 defects' modes by 0.5% on average and 7% at most. Moving every atom changed three defects' by at most 0.2%. A mode near a band's edge can count as local in one cell and not in another, and one can be missed if it's weakly localised, above all in a gap, or if it lies mostly on a displaced neighbour. Under 1,000 cm⁻¹ HSE06's values, which come from its forces, are now and then rough. ", "definitions": "A local mode here lies outside the perfect crystal's phonon bands (over 1% above their top, or in a gap and 2.5% clear of them), and has at least 30% of its kinetic energy on the light atoms and their neighbours. The defect's other atoms may have modes of their own, which are given apart, and only where they were calculated and lie over 2% above the bands. The point group is that of the atoms within about 3 Å of the defect, to 0.05 Å. Modes that it makes degenerate are given as one, at their mean, since the cell's shape and its k-points can split them, and can lower the point group too. Wavenumbers are harmonic unless they're called anharmonic, and are for each element's commonest isotope. Whether a mode shows in infrared absorption or Raman scattering isn't calculated. A light atom's force constants and own wavenumbers are with every other atom held, along its three principal axes, and aren't lines of a spectrum. Its quartiles are those of the wavenumbers among which its kinetic energy along that axis is shared once all atoms move. Inside the host's bands these are rough, since they rest mostly on the perfect crystal's force constants, and are no sharp lines. A small v is a vacancy.", "structure_in_r²SCAN": {"shape": "One O lies on a 4-fold site of N, with 4 Ga at 1.92 to 2.12 Å and 1 H at 2.23 Å. One H lies between the sites, with 2 Ga at 1.70 Å. Those two atoms are 2.23 Å apart.", "point_group": "Cs", "atoms_Å": {"O#1": "0.000 0.000 0.000", "H#2": "1.563 -0.906 1.312", "Ga#3": "1.810 0.713 0.849", "Ga#4": "0.281 -1.928 0.848", "Ga#5": "-1.521 0.874 0.787", "Ga#6": "0.142 -0.082 -1.927", "Ga#7": "3.319 -1.922 0.779"}, "largest_force_left_eV/Å": 0.009}, "electrons_in_r²SCAN": {"net_spin_μB": 0, "least_gap_within_one_spin_at_the_k_point_eV": 3.02, "energies_of_other_net_spins_above_it_unrelaxed_eV": {"2 μB": 3.15}}, "top_of_the_host's_phonon_bands_in_r²SCAN": "742 cm⁻¹, from the force constants of a perfect cell of 156 sites. Those lack the long-range field of the longest longitudinal optical waves, which may lie higher, or in a gap. Without that field a gap among the optical bands can also close, and a mode in it then isn't listed.", "local_modes": [{"r²SCAN_wavenumber_cm⁻¹": 1801, "degeneracy": 1, "lies": "143% above the host's phonon bands", "shares_of_its_kinetic_energy": {"H#2": 0.98}, "moves_for_a_longest_of_1": {"H#2": "-0.50 -0.87 0.01"}, "changes_of_bonds_with_those_moves": {"H#2–Ga#3": 0.9, "H#2–Ga#4": -0.9}, "direction_of_H#2's_move": "90° from the c axis", "isotopes_in_r²SCAN": [{"change": "D in place of H at H#2", "wavenumber_cm⁻¹": 1288, "shift_cm⁻¹": -513.4, "ratio_of_H's_to_D's": 1.399}], "by_method_cm⁻¹": {"r²SCAN": 1801, "HSE06": 1791, "PBEsol": 1718, "RPBE": 1721}, "methods'_range_as_%_of_their_mean": 4.7}, {"r²SCAN_wavenumber_cm⁻¹": 1291, "degeneracy": 1, "lies": "74% above the host's phonon bands", "shares_of_its_kinetic_energy": {"H#2": 0.95, "O#1": 0.03}, "moves_for_a_longest_of_1": {"H#2": "0.78 -0.44 0.44"}, "changes_of_bonds_with_those_moves": {"H#2–Ga#3": 0.43, "H#2–Ga#4": 0.45, "H#2–Ga#7": -0.75, "O#1–H#2": 1.03}, "direction_of_H#2's_move": "64° from the c axis", "isotopes_in_r²SCAN": [{"change": "D in place of H at H#2", "wavenumber_cm⁻¹": 940, "shift_cm⁻¹": -351.1, "ratio_of_H's_to_D's": 1.373}, {"change": "¹⁸O in place of ¹⁶O at O#1", "wavenumber_cm⁻¹": 1289, "shift_cm⁻¹": -2.3}], "by_method_cm⁻¹": {"r²SCAN": 1291, "HSE06": 1275, "PBEsol": 1223, "RPBE": 1250}, "methods'_range_as_%_of_their_mean": 5.4}, {"r²SCAN_wavenumber_cm⁻¹": 1128, "degeneracy": 1, "lies": "52% above the host's phonon bands", "shares_of_its_kinetic_energy": {"H#2": 0.91}, "moves_for_a_longest_of_1": {"H#2": "-0.38 0.22 0.90"}, "changes_of_bonds_with_those_moves": {"H#2–Ga#7": 0.65, "O#1–H#2": 0.18}, "direction_of_H#2's_move": "26° from the c axis", "isotopes_in_r²SCAN": [{"change": "D in place of H at H#2", "wavenumber_cm⁻¹": 849, "shift_cm⁻¹": -279.3, "ratio_of_H's_to_D's": 1.329}], "by_method_cm⁻¹": {"r²SCAN": 1128, "HSE06": 1123, "PBEsol": 1070, "RPBE": 1096}, "methods'_range_as_%_of_their_mean": 5.3}, {"r²SCAN_wavenumber_cm⁻¹": 434, "degeneracy": 1, "lies": "in the gap between the host's phonon bands, from 342 to 538 cm⁻¹", "shares_of_its_kinetic_energy": {"O#1": 0.72, "Ga#6": 0.05, "Ga#5": 0.04, "H#2": 0.03, "Ga#3": 0.02, "Ga#4": 0.02, "Ga#7": 0.02}, "moves_for_a_longest_of_1": {"O#1": "-0.68 0.38 -0.63", "H#2": "-0.62 0.36 -0.36", "Ga#3": "0.03 -0.08 0.03", "Ga#4": "0.08 0.02 0.02", "Ga#5": "0.09 -0.06 0.01", "Ga#6": "0.04 -0.02 0.12", "Ga#7": "-0.07 0.04 0.02"}, "changes_of_bonds_with_those_moves": {"H#2–Ga#3": -0.42, "H#2–Ga#4": -0.43, "H#2–Ga#7": 0.52, "O#1–Ga#5": -0.55, "O#1–Ga#6": -0.67, "O#1–Ga#3": 0.71, "O#1–Ga#4": 0.69, "O#1–H#2": 0.21}, "direction_of_O#1's_move": "51° from the c axis", "isotopes_in_r²SCAN": [{"change": "D in place of H at H#2", "wavenumber_cm⁻¹": 427, "shift_cm⁻¹": -6.8, "ratio_of_H's_to_D's": 1.016}, {"change": "¹⁸O in place of ¹⁶O at O#1", "wavenumber_cm⁻¹": 416, "shift_cm⁻¹": -17.9}]}], "light_atoms_in_r²SCAN": [{"atom": "H#2", "neighbours_Å": {"Ga#3": 1.702, "Ga#4": 1.704, "Ga#7": 2.097}, "principal_axes": [{"axis": "-0.50 -0.87 0.01", "force_constant_eV/Å²": 11.8, "own_wavenumber_cm⁻¹": 1785, "quartiles_cm⁻¹": [1800, 1800, 1800]}, {"axis": "-0.78 0.44 -0.45", "force_constant_eV/Å²": 5.9, "own_wavenumber_cm⁻¹": 1261, "quartiles_cm⁻¹": [1290, 1290, 1290]}, {"axis": "-0.39 0.23 0.89", "force_constant_eV/Å²": 4.41, "own_wavenumber_cm⁻¹": 1091, "quartiles_cm⁻¹": [1130, 1130, 1130]}], "harmonic_zero_point_energy_saved_by_D_meV": 74}, {"atom": "O#1", "neighbours_Å": {"Ga#5": 1.923, "Ga#6": 1.934, "Ga#3": 2.122, "Ga#4": 2.125, "H#2": 2.233}, "principal_axes": [{"axis": "-0.54 0.31 0.78", "force_constant_eV/Å²": 17.0, "own_wavenumber_cm⁻¹": 538, "quartiles_cm⁻¹": [520, 520, 570]}, {"axis": "-0.68 0.38 -0.62", "force_constant_eV/Å²": 14.2, "own_wavenumber_cm⁻¹": 491, "quartiles_cm⁻¹": [430, 430, 430]}, {"axis": "0.50 0.87 -0.01", "force_constant_eV/Å²": 5.81, "own_wavenumber_cm⁻¹": 314, "quartiles_cm⁻¹": [260, 320, 330]}]}], "bonds_by_method_Å": {"mean from H#2 to Ga#3 and Ga#4": {"r²SCAN": 1.703, "HSE06": 1.712, "PBEsol": 1.719, "RPBE": 1.721}, "mean from O#1 to Ga#5 and Ga#6": {"r²SCAN": 1.928, "HSE06": 1.927, "PBEsol": 1.931, "RPBE": 1.94}}, "host_crystal": {"primitive_cell_Å": ["3.1839 0.0000 0.0000", "-1.5920 2.7574 0.0000", "0.0000 0.0000 5.1846"], "supercell_matrices": {"72 sites": [[-2, 1, 1], [2, -1, 1], [3, 3, 1]]}}, "run_times": ["r²SCAN relaxation, force constants and local modes, in VASP, in the small cell (73 atoms): 3,231 s on 16 vCPUs (AMD EPYC).", "HSE06 relaxation and displacements, in VASP, in the small cell (73 atoms): 3,129 s on 32 vCPUs (AMD EPYC).", "PBEsol relaxation and displacements, in VASP, in the small cell (73 atoms): 446 s on 16 vCPUs (AMD EPYC).", "RPBE relaxation and displacements, in VASP, in the small cell (73 atoms): 707 s on 16 vCPUs (Intel Xeon).", "r²SCAN single point at another spin, in VASP, in the small cell (73 atoms): 225 s on 16 vCPUs (Intel Xeon)."]}